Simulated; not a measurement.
{"formula": "HfAs8O18", "space_group": "C2/c", "property": "band gap", "method": {"name": "HSE06, without phonons or spin–orbit coupling, but for the values that name the coupling", "program": "dft", "known_error": "In our tests on crystals other than halides to which it gave 4 to 6 eV, HSE06 missed 14 measured band gaps by 0.4 eV on average, nearly always too narrow, and 28 edges of absorption by as much, either way."}, "notes": ["HSE06's band edges were sought on its k-mesh, at points where the ground state's bands lie at or near their edges, and where its own levels pointed to a narrower gap. So a place that symmetry doesn't fix is usually taken from those bands, and is only rough.", "The change that spin–orbit coupling makes to the gap is from HSE06 made self-consistent with it.", "Coordinates of k are in the reciprocal axes of the conventional cell."], "structure": {"cell": {"a": 17.928, "b": 4.88, "c": 17.132, "beta": 98.29}, "sites": [["Hf", "4e", 0, 0.2089, 0.25], ["As", "8f", 0.0029, 0.284, 0.6007], ["As", "8f", 0.125, 0.3014, 0.4823], ["As", "8f", 0.1425, 0.2919, 0.7741], ["As", "8f", 0.1953, 0.3327, 0.1364], ["O", "8f", 0.0355, 0.0245, 0.8559], ["O", "8f", 0.0458, 0.4593, 0.1542], ["O", "8f", 0.0672, 0.1385, 0.5476], ["O", "8f", 0.0687, 0.3878, 0.9718], ["O", "8f", 0.0898, 0.4639, 0.3072], ["O", "8f", 0.0984, 0.0259, 0.7276], ["O", "8f", 0.1955, 0.4354, 0.5558], ["O", "8f", 0.2021, 0.1931, 0.8572], ["O", "8f", 0.206, 0.4108, 0.7153]], "relaxed_in": "r²SCAN", "starting_structure": "a guess, made by putting other elements into another crystal's structure, and relaxing or resizing it with learned potentials"}, "values": {"band_gap_eV": 5.15, "gap_type": "indirect", "valence_top_at": "Γ", "conduction_bottom_at": "near k = (0, 0.5, 0)", "least_direct_gap_eV": 5.25, "least_direct_gap_at": "zone-boundary point k = (0.5, 0.5, 0)", "band_gap_with_spin_orbit_eV": 5.14, "least_direct_gap_with_spin_orbit_eV": 5.25}, "ground_state": {"method": "r²SCAN", "program": "dft", "energy_above_hull_meV_per_atom": 0, "band_gap_eV": 4.11, "band_gap_with_spin_orbit_eV": 4.11, "magnetic_order": "none"}, "run_times": {"this_property": ["HSE06 single point with band energies, 2 runs (54 atoms): 90 s (12 k-points, bands at 1 k-point) and 99 s (15 k-points, bands at 7 k-points) on 32 vCPUs (Intel Xeon).", "HSE06+SOC single point with band energies (54 atoms, 12 k-points, bands at 1 k-point): 8.3 min on 32 vCPUs (Intel Xeon).", "Together these used 6.1 vCPU-hours."]}}